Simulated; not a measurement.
{"formula": "Ca3DySb3", "space_group": "Cc", "property": "effective masses", "method": {"name": "r²SCAN+rVV10 without spin–orbit coupling or phonons, as the bare bands' conductivity masses, averaged over each edge's carriers at 300 K", "program": "Our DFT code and BoltzTraP2 26.3.1", "known_error": "We have no test with 4f electrons in the core, and in our tests against HSE06 with spin–orbit coupling, r²SCAN's mean masses were 8% off for the electrons of 12 semiconductors and 13% off for the holes of nine, which were mostly too light."}, "notes": ["A carrier's mass is the harmonic mean over directions.", "The distance to the next band is the least at one k-point, among the states within 0.1 eV of the edge.", "Spin–orbit coupling on its heavy atoms can change the masses markedly.", "Real 4f levels, which are left out, can lie within the gap, and then take the place of a band edge.", "Coordinates of k are in the reciprocal axes of the conventional cell.", "The remaining notes are on the crystal's structure and ground state.", "Dy is calculated as trivalent, with its 4f electrons held in the core, so their moment and levels are left out. Its PAW file is pslibrary's, regenerated with an added f projector that was set by agreement with VASP.", "Without spin–orbit coupling, a narrow gap in r²SCAN+rVV10 of a compound of Sb, Te, Hg or Tl can be too wide as well as too narrow.", "With spin–orbit coupling a gap in r²SCAN+rVV10 is usually too narrow, so it needn't be nearer the real one than the gap without.", "The ground state's values with spin–orbit coupling are our DFT code's without it, plus the changes that VASP finds in r²SCAN, since our DFT code can't add it with our PAW files that hold 4f electrons in the core."], "caution": "The crystal's structure or ground state is in some doubt; see the notes after the results.", "structure": {"cell": {"a": 9.366, "b": 13.152, "c": 8.132, "beta": 125.08}, "sites": [["Ca", "4a", 0, 0.0006, 0], ["Ca", "4a", 0.1003, 0.2482, 0.2124], ["Ca", "4a", 0.3142, 0.1791, 0.8474], ["Dy", "4a", 0.0683, 0.4266, 0.8527], ["Sb", "4a", 0.2414, 0.3806, 0.6034], ["Sb", "4a", 0.318, 0.0603, 0.4827], ["Sb", "4a", 0.4272, 0.3102, 0.2231]], "relaxed_in": "r²SCAN+rVV10", "starting_structure": "a guess, made by putting other elements into another crystal's structure, and relaxing or resizing it with learned potentials"}, "values": {"electron_mass_mₑ": 1.3, "electron_masses_by_direction_mₑ": {"at 17° from the normal to the bc plane": 1.1, "along b": 1.1, "at 17° from c": 1.9}, "electron_density_of_states_mass_mₑ": 3.4, "effective_density_of_conduction_states_at_300_K_per_cm3": 1.5e+20, "conduction_bottom_at": "near k = (0.25, 0.58, −0.58)", "distance_to_the_next_conduction_band_eV": 0.0, "hole_mass_mₑ": 0.29, "hole_masses_by_direction_mₑ": {"along b": 0.27, "at 7° from a": 0.29, "at 7° from the normal to the ab plane": 0.3}, "hole_density_of_states_mass_mₑ": 0.36, "effective_density_of_valence_states_at_300_K_per_cm3": 5.4e+18, "valence_top_at": "Γ", "distance_to_the_next_valence_band_eV": 0.0}, "ground_state": {"method": "r²SCAN+rVV10", "program": "our DFT code", "energy_above_hull_meV_per_atom": 0, "magnetic_order_without_4f_moments": "none"}, "notes_on_the_results": {"notes": ["The remaining notes are on the crystal's structure and ground state.", "The ground state's band edges weren't searched for again with spin–orbit coupling, so its gap with that may be too wide."]}, "run_times": {"this_property": ["Our DFT code, r²SCAN+rVV10 single point with band energies, 6 runs (14 atoms, 60 k-points): from 25 s (bands at 39 k-points) to 2.4 min (bands at 320 k-points) on 16 vCPUs (Intel Xeon), summing to 8.7 min.", "Our DFT code, r²SCAN+rVV10 single point with band energies (14 atoms, 60 k-points, bands at 1 k-point): 68 s on 4 vCPUs (Intel Xeon).", "BoltzTraP2, band interpolation and Boltzmann transport (14 atoms, 7 bands, 769 irreducible k-points): 17 s on 4 vCPUs (AMD EPYC).", "Together these used 2.4 vCPU-hours."]}}